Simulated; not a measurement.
{"material": "Fm-3m Co₂MnSi(211) on I4₁22 CdAs₂(100)", "family": "metals on semiconductors and insulators", "design": {"substrate": "CdAs2", "film": "Co2MnSi", "fit": 1}, "method": "One abrupt interface between two stoichiometric slabs in vacuum, at 0 K, with the film strained to the substrate. Indices are on the axes of each space group's standard setting. Each crystal was relaxed beforehand in r²SCAN+rVV10 in VASP. The learned potential PET-MAD ranked its faces and endings, and with D3 chose the arrangement, and but for magnetic metals and some other magnets set the film's thinning and inner displacements and each slab's far face, which DFT holds as they are. r²SCAN+rVV10 in our DFT code (PAW, 480 eV, dipole correction) relaxed up to 6 Å on each side of the interface, and the same atoms of each slab alone, for up to three pairs of endings. The values are those of the pair with the highest work of separation less the cost of its two cuts, which is the potential's less what the bare slabs gain in DFT. Band edges are those of the unstrained bulk crystals in HSE06, plus any spin–orbit shift from r²SCAN in VASP, lined up by the atoms' potentials in each slab's middle, and followed to the interface along any field there.", "check_against_measurements": {"summary": "The barriers were compared with published measurements on 249 pairs, whatever face was measured and with a pair's two barriers related by its measured gap, and were 0.45 eV off for electrons and 0.53 for holes (root mean square), with the largest misses on wide gaps. Their differences between two substrates under one metal beat predicting none, though for electrons only narrowly without the gaps of over 5 eV, but those between two metals on one substrate didn't: they were 0.44 eV off against 0.38, though 70% of those measured at 0.2 eV or more had the right sign. The works were compared with those of 62 pairs, mostly from liquid drops on ceramics or glass and then raised by 28% (the median by which the solid metals' calculated surface energies exceed their liquids' measured surface tensions), and were 0.76 J/m² too high on average, most of all on nitrides, SiC and diamond, and their differences were worse than predicting none (1.04 against 0.54 J/m²). The dipole is unchecked. Where two metals' barriers were calculated to differ by 0.65 eV or more, the measured difference was typically a third of that, so a ranking of metals is the calculation's, and may not hold in real contacts. The 25 electron barriers that were calculated at 0.6 eV or less, with 1.5 eV or more for holes, were 0.5 eV too low on average. About a fifth of the library was added after this comparison: most of its magnets, ordered alloys and semimetals, every crystal of over 24 atoms, and those with Pr, Nd or a noble gas. Eleven electron barriers with those metals, seven of them Cr's, were then 0.77 eV off, or 0.43 without Cr on BN, which was 2.2 eV too low. Three more were stopped unfinished.", "properties": {"electron barrier": {"bar": "missed, with an error in a change of substrate of 0.63 eV, against a bar of 0.40 and 1.31 for predicting no change", "least_change_taken_as_resolved": "0.65 eV"}, "hole barrier": {"bar": "missed, with an error in a change of substrate of 0.80 eV, against a bar of 0.40 and 1.71 for predicting no change", "least_change_taken_as_resolved": "0.8 eV"}}, "failed": {"a barrier's change between two metals on one substrate": "an error of 0.44 eV, against a bar of 0.40 and 0.38 for predicting no change", "work of separation": "an error in a change of 1.04 J/m², against a bar of 0.45 and 0.54 for predicting no change"}}, "known_limit": "Against measurements of liquid metals on crystals with a gap, this method's works of separation did worse than predicting no change. They are those of ideal, clean faces, and can be many times the measured ones, above all on diamond, SiC and nitrides. Our DFT code often warns that a k-mesh, which is shifted off Γ, lacks the crystal's symmetry. For 107 bulk crystals with that warning, the HSE06 gaps were within 0.1 eV of VASP's. Its effect on the slabs is untested.", "warnings": ["Nothing tests how far the two crystals would react in time, or whether this interface could be grown. Other faces, endings or oxygen contents can give very different values."], "caution": "Some of these results are doubtful; see the notes after them.", "substrate": {"formula": "CdAs2", "space_group": "I4_122", "lattice_lengths_A": [7.997, 7.997, 4.701], "face": "(100)", "cells_in_the_ending": 1, "outer_planes_before_relaxing": "Cd, As at 0.5 Å, As₂ at 2.0 Å (the cut goes through a plane of Cd₂, and leaves it partly filled, with Cd)", "on_the_relaxed_bare_face": "each element's outermost atom lies at a depth of 0.0 Å for As and 1.1 Å for Cd", "hse06_gap_eV": 0.91, "r2scan_rvv10_gap_without_spin_orbit_coupling_eV": 0.6, "spin_orbit_coupling_included": true, "bare_ionisation_energy_eV": 5.27, "bare_electron_affinity_eV": 4.36}, "film": {"formula": "Co2MnSi", "space_group": "Fm-3m", "lattice_lengths_A": [5.573, 5.573, 5.573], "face": "(211)", "cells_in_the_ending": 1, "outer_planes_before_relaxing": "Co₂MnSi, Co₂MnSi at 1.1 Å, Co₂MnSi at 2.3 Å", "on_the_relaxed_bare_face": "each element's outermost atom lies at a depth of 0.0 Å for Mn, 0.0 Å for Co and 0.2 Å for Si", "note": "The lattice lengths are the unstrained crystal's, and the bare levels the strained film's.", "bare_work_function_eV": 4.28}, "fit": "2 cells of Co₂MnSi(211) on 2 of CdAs₂(100), with [01-1] along [010], in 75.2 Å² and 160 atoms; the film is strained by +1.5% and −2.6% in the plane and +0.6% along its normal", "values": {"electron_barrier_eV": 0.0, "hole_barrier_eV": 0.91, "work_of_separation_J_per_m2": 2.32, "shortest_distance_across_A": 2.27, "interface_dipole_eV": -0.08}, "standard_errors": {"electron_barrier_eV": 0.2, "hole_barrier_eV": 0.2, "interface_dipole_eV": 0.2}, "definitions": {"electron_barrier_eV": "The substrate's conduction edge less the Fermi level.", "hole_barrier_eV": "The Fermi level less the substrate's valence edge.", "work_of_separation_J_per_m2": "The energy to part the interface into two relaxed slabs, with the film still strained.", "shortest_distance_across_A": "The shortest distance between an atom of the substrate and one of the film.", "interface_dipole_eV": "How far joining raises the film's levels against the substrate's, from where a common vacuum level puts them.", "standard_errors": "Rough allowances for tied endings, a field in a slab, charge in r²SCAN's bands or a semimetal's gap on the k-mesh. They aren't statistical, and leave out the method's own error."}, "search": ["the learned potential PET-MAD, with D3's dispersion, relaxed 32 placings, and has a work of separation of 2.38 J/m² for this one", "CdAs₂ ends, before relaxing and in one cell of its face, in Cd, As at 0.5 Å, As₂ at 2.0 Å (the cut goes through a plane of Cd₂, and leaves it partly filled, with Cd)", "Co₂MnSi ends, before relaxing and in one cell of its face, in Co₂MnSi, Co₂MnSi at 1.1 Å, Co₂MnSi at 2.3 Å", "the potential has no spin, and was given Ni in place of Co", "in the search, ferromagnetic Co₂MnSi kept its bulk's structure throughout"], "other_endings": [], "bonding": "shortest distance across 2.27 Å (Co–As, the film's atom first); contacts within 1.17 times their covalent radii and 0.7 Å of both atoms' shortest: Co–As 13.3 per nm² at 2.27–2.82 Å, Mn–As 6.7 per nm² at 2.41–2.81 Å, Si–As 1.3 per nm² at 2.50 Å, Co–Cd 6.7 per nm² at 2.63–2.82 Å, Si–Cd 1.3 per nm² at 2.78 Å, Mn–Cd 4.0 per nm² at 2.79–3.02 Å", "structure": {"cell_A": [[0.0, 7.997, 0.0], [-9.402, 0.0, 0.0], [0.0, 0.0, 50.4]], "symbols": "Cd As As As As Cd Cd As As As As Cd Cd As As As As Cd Cd As As As As Cd Cd As As As As Cd Cd As As As As Cd Cd As As As As Cd Cd As As As As Cd Cd As As As As Cd Cd As As As As Cd Cd As As As As Cd Cd As As As As Cd Co Co Mn Si Co Co Mn Si Co Co Mn Si Co Co Mn Si Co Co Mn Si Co Co Mn Si Co Co Mn Si Co Co Mn Si Co Co Mn Si Co Co Mn Si Co Co Mn Si Co Co Mn Si Co Co Mn Si Co Co Mn Si Co Co Mn Si Co Co Mn Si Co Co Mn Si Co Co Mn Si Co Co Mn Si Co Co Mn Si Co Co Mn Si Co Co Mn Si", "substrate_atoms": 72, "positions_from_the_learned_potential_A": [[-9.32, 0.51, 7.53], [-2.71, 2.21, 7.62], [-4.11, 3.61, 9.06], [-1.85, 0.55, 9.23], [-0.54, 2.1, 10.63], [-2.4, 4.06, 11.05], [-3.61, 0.09, 11.31], [-0.59, 5.99, 11.67], [-1.76, 7.51, 13.17], [-4.11, 4.48, 13.17], [-2.94, 6.0, 14.69], [-0.0, 0.0, 15.17], [-1.18, 4.0, 15.17], [-2.94, 2.0, 15.65], [-4.11, 3.51, 17.17], [-1.76, 0.48, 17.17], [-0.59, 2.0, 18.68], [-2.35, 4.0, 19.17], [-3.53, 0.0, 19.17], [-0.59, 6.0, 19.65], [-1.76, 7.51, 21.17], [-4.11, 4.48, 21.17], [-2.94, 6.0, 22.68], [-0.0, 0.0, 23.17], [-1.18, 4.0, 23.17], [-2.94, 2.0, 23.65], [-4.11, 3.51, 25.17], [-1.76, 0.48, 25.17], [-0.59, 2.02, 26.68], [-2.4, 4.12, 27.04], [-3.54, 7.82, 27.04], [-0.75, 5.97, 27.83], [-2.92, 0.85, 29.52], [-2.95, 3.37, 29.54], [-1.61, 6.15, 30.25], [-0.28, 2.06, 29.96], [-4.62, 0.51, 7.53], [-7.41, 2.21, 7.62], [-8.81, 3.61, 9.06], [-6.55, 0.55, 9.23], [-5.24, 2.1, 10.63], [-7.1, 4.06, 11.05], [-8.31, 0.09, 11.31], [-5.29, 5.99, 11.67], [-6.46, 7.51, 13.17], [-8.81, 4.48, 13.17], [-7.64, 6.0, 14.69], [-4.7, 0.0, 15.17], [-5.88, 4.0, 15.17], [-7.64, 2.0, 15.65], [-8.81, 3.51, 17.17], [-6.46, 0.48, 17.17], [-5.29, 2.0, 18.68], [-7.05, 4.0, 19.17], [-8.23, 0.0, 19.17], [-5.29, 6.0, 19.65], [-6.46, 7.51, 21.17], [-8.81, 4.48, 21.17], [-7.64, 6.0, 22.68], [-4.7, 0.0, 23.17], [-5.88, 4.0, 23.17], [-7.64, 2.0, 23.65], [-8.81, 3.51, 25.17], [-6.46, 0.48, 25.17], [-5.28, 1.98, 26.67], [-6.72, 4.35, 26.89], [-8.36, 7.91, 27.09], [-4.89, 5.86, 28.12], [-6.41, 7.54, 28.94], [-8.61, 4.28, 28.8], [-8.07, 6.23, 30.27], [-5.57, 2.31, 29.67], [-0.99, 0.14, 42.87], [-5.69, 0.14, 42.87], [-8.04, 0.14, 42.87], [-3.34, 4.14, 42.87], [-4.12, 2.14, 41.72], [-8.82, 2.14, 41.72], [-1.77, 2.14, 41.72], [-6.47, 2.14, 41.72], [-7.25, 0.14, 40.58], [-2.55, 4.14, 40.58], [-4.9, 0.14, 40.58], [-0.2, 0.14, 40.58], [-0.99, 2.14, 39.43], [-5.69, 2.14, 39.43], [-8.04, 2.14, 39.43], [-3.34, 2.14, 39.43], [-4.12, 0.14, 38.29], [-8.82, 0.14, 38.29], [-1.77, 0.14, 38.29], [-6.47, 0.14, 38.29], [-7.25, 2.14, 37.14], [-2.55, 2.14, 37.14], [-4.9, 2.14, 37.14], [-0.2, 2.14, 37.14], [-0.99, 0.14, 36.0], [-5.69, 0.14, 36.0], [-8.04, 0.14, 36.0], [-3.34, 0.14, 36.0], [-4.12, 2.14, 34.85], [-8.82, 2.14, 34.85], [-1.77, 2.14, 34.85], [-6.47, 2.14, 34.85], [-7.25, 0.14, 33.71], [-2.55, 0.14, 33.71], [-4.9, 0.14, 33.71], [-0.2, 0.14, 33.71], [-0.99, 2.14, 32.56], [-5.69, 2.14, 32.56], [-8.04, 2.14, 32.56], [-3.34, 2.14, 32.56], [-4.12, 0.14, 31.42], [-8.82, 0.14, 31.42], [-1.77, 0.14, 31.42], [-6.47, 0.14, 31.42], [-0.99, 4.14, 42.87], [-5.69, 4.14, 42.87], [-8.04, 4.14, 42.87], [-3.34, 0.14, 42.87], [-4.12, 6.14, 41.72], [-8.82, 6.14, 41.72], [-1.77, 6.14, 41.72], [-6.47, 6.14, 41.72], [-7.25, 4.14, 40.58], [-2.55, 0.14, 40.58], [-4.9, 4.14, 40.58], [-0.2, 4.14, 40.58], [-0.99, 6.14, 39.43], [-5.69, 6.14, 39.43], [-8.04, 6.14, 39.43], [-3.34, 6.14, 39.43], [-4.12, 4.14, 38.29], [-8.82, 4.14, 38.29], [-1.77, 4.14, 38.29], [-6.47, 4.14, 38.29], [-7.25, 6.14, 37.14], [-2.55, 6.14, 37.14], [-4.9, 6.14, 37.14], [-0.2, 6.14, 37.14], [-0.99, 4.14, 36.0], [-5.69, 4.14, 36.0], [-8.04, 4.14, 36.0], [-3.34, 4.14, 36.0], [-4.12, 6.14, 34.85], [-8.82, 6.14, 34.85], [-1.77, 6.14, 34.85], [-6.47, 6.14, 34.85], [-7.25, 4.14, 33.71], [-2.55, 4.14, 33.71], [-4.9, 4.14, 33.71], [-0.2, 4.14, 33.71], [-0.99, 6.14, 32.56], [-5.69, 6.14, 32.56], [-8.04, 6.14, 32.56], [-3.34, 6.14, 32.56], [-4.12, 4.14, 31.42], [-8.82, 4.14, 31.42], [-1.77, 4.14, 31.42], [-6.47, 4.14, 31.42]], "relaxed_positions_A": [[-9.32, 0.51, 7.53], [-2.71, 2.21, 7.62], [-4.11, 3.61, 9.06], [-1.85, 0.55, 9.23], [-0.54, 2.1, 10.63], [-2.4, 4.06, 11.05], [-3.61, 0.09, 11.31], [-0.59, 5.99, 11.67], [-1.76, 7.51, 13.17], [-4.11, 4.48, 13.17], [-2.94, 6.0, 14.69], [0.0, 0.0, 15.17], [-1.18, 4.0, 15.17], [-2.94, 2.0, 15.65], [-4.11, 3.51, 17.17], [-1.76, 0.48, 17.17], [-0.59, 2.0, 18.68], [-2.35, 4.0, 19.17], [-3.53, 0.0, 19.17], [-0.59, 6.0, 19.65], [-1.76, 7.51, 21.17], [-4.11, 4.48, 21.17], [-2.94, 6.0, 22.68], [0.0, 0.0, 23.17], [-1.18, 4.0, 23.17], [-2.94, 2.0, 23.65], [-4.11, 3.51, 25.17], [-1.76, 0.48, 25.17], [-0.6, 1.99, 26.68], [-2.37, 4.16, 27.11], [-3.67, 7.76, 27.08], [-0.27, 5.56, 27.94], [-2.91, 0.65, 29.48], [-3.04, 3.15, 29.47], [-4.2, 5.88, 30.09], [-0.28, 1.8, 30.01], [-4.62, 0.51, 7.53], [-7.41, 2.21, 7.62], [-8.81, 3.61, 9.06], [-6.55, 0.55, 9.23], [-5.24, 2.1, 10.63], [-7.1, 4.06, 11.05], [-8.31, 0.09, 11.31], [-5.29, 5.99, 11.67], [-6.46, 7.51, 13.17], [-8.81, 4.48, 13.17], [-7.64, 6.0, 14.69], [-4.7, 0.0, 15.17], [-5.88, 4.0, 15.17], [-7.64, 2.0, 15.65], [-8.81, 3.51, 17.17], [-6.46, 0.48, 17.17], [-5.29, 2.0, 18.68], [-7.05, 4.0, 19.17], [-8.23, 0.0, 19.17], [-5.29, 6.0, 19.65], [-6.46, 7.51, 21.17], [-8.81, 4.48, 21.17], [-7.64, 6.0, 22.68], [-4.7, 0.0, 23.17], [-5.88, 4.0, 23.17], [-7.64, 2.0, 23.65], [-8.81, 3.51, 25.17], [-6.46, 0.48, 25.17], [-5.3, 2.01, 26.67], [-6.76, 4.31, 26.86], [-8.46, 7.74, 26.88], [-5.77, 6.37, 28.26], [-7.4, 8.15, 29.42], [-8.12, 3.81, 29.19], [-9.74, 5.97, 30.42], [-5.57, 2.11, 29.76], [-0.97, -0.11, 42.91], [-5.67, -0.11, 42.91], [-8.02, -0.11, 42.91], [-3.32, 3.89, 42.91], [-4.1, 1.89, 41.76], [-8.8, 1.89, 41.76], [-1.75, 1.89, 41.76], [-6.45, 1.89, 41.76], [-7.24, -0.11, 40.62], [-2.54, 3.89, 40.62], [-4.89, -0.11, 40.62], [-0.18, -0.11, 40.62], [-0.97, 1.89, 39.47], [-5.67, 1.89, 39.47], [-8.02, 1.89, 39.47], [-3.32, 1.89, 39.47], [-4.1, -0.11, 38.33], [-8.8, -0.11, 38.33], [-1.75, -0.11, 38.33], [-6.45, -0.11, 38.33], [-7.24, 1.89, 37.18], [-2.54, 1.89, 37.18], [-4.89, 1.89, 37.18], [-0.18, 1.89, 37.18], [-0.96, -0.1, 36.05], [-5.64, -0.11, 36.04], [-8.01, -0.1, 36.06], [-3.3, -0.09, 36.05], [-4.09, 1.91, 34.91], [-8.76, 1.9, 34.88], [-1.72, 1.89, 34.91], [-6.42, 1.89, 34.9], [-7.22, -0.1, 33.79], [-2.48, -0.11, 33.76], [-4.83, -0.09, 33.76], [-0.14, -0.07, 33.73], [-0.96, 1.93, 32.64], [-5.56, 1.9, 32.57], [-7.98, 1.91, 32.5], [-3.26, 1.9, 32.62], [-4.12, -0.12, 31.4], [-8.67, -0.2, 31.37], [-1.73, -0.1, 31.44], [-6.39, -0.14, 31.68], [-0.97, 3.89, 42.91], [-5.67, 3.89, 42.91], [-8.02, 3.89, 42.91], [-3.32, -0.11, 42.91], [-4.1, 5.89, 41.76], [-8.8, 5.89, 41.76], [-1.75, 5.89, 41.76], [-6.45, 5.89, 41.76], [-7.24, 3.89, 40.62], [-2.54, -0.11, 40.62], [-4.89, 3.89, 40.62], [-0.18, 3.89, 40.62], [-0.97, 5.89, 39.47], [-5.67, 5.89, 39.47], [-8.02, 5.89, 39.47], [-3.32, 5.89, 39.47], [-4.1, 3.89, 38.33], [-8.8, 3.89, 38.33], [-1.75, 3.89, 38.33], [-6.45, 3.89, 38.33], [-7.24, 5.89, 37.18], [-2.54, 5.89, 37.18], [-4.89, 5.89, 37.18], [-0.18, 5.89, 37.18], [-0.97, 3.89, 36.05], [-5.64, 3.89, 36.04], [-8.01, 3.9, 36.06], [-3.3, 3.89, 36.05], [-4.08, 5.9, 34.92], [-8.76, 5.9, 34.9], [-1.71, 5.89, 34.93], [-6.42, 5.89, 34.9], [-7.23, 3.88, 33.8], [-2.5, 3.9, 33.76], [-4.85, 3.9, 33.76], [-0.16, 3.9, 33.76], [-0.94, 5.91, 32.66], [-5.55, 5.89, 32.56], [-7.93, 5.88, 32.57], [-3.26, 5.89, 32.73], [-4.22, 3.92, 31.41], [-8.75, 4.0, 31.36], [-1.8, 3.96, 31.42], [-6.47, 3.94, 31.66]], "largest_force_eV_per_A": 0.786}, "notes_on_the_results": {"warnings": ["CdAs₂'s bare levels, and so the dipole, are those of its partly filled plane, and may be far from a real surface's. So may the line-up, where the crystals hardly bond.", "The Fermi level has reached r²SCAN's own conduction band, whose carriers hold it back, so the barriers are less sure. The edges are read just behind the relaxed atoms.", "The joined cell has rearranged, moving an atom of Cd in CdAs₂ by 2.6 Å, and another search could end elsewhere.", "Alone, the slab of CdAs₂ has rearranged, moving an atom of Cd by 2.7 Å, much as in the joined cell. Its bare levels are that slab's, and the work is measured against it.", "Relaxation hadn't settled in the joined cell (0.79 eV/Å)."]}, "run_times": ["structure search with the learned potential PET-MAD and D3 (160 atoms): 391 s on 16 vCPUs (AMD EPYC).", "r²SCAN+rVV10 potentials and edges of a bulk crystal in our DFT code (6 atoms): 7 s on 16 vCPUs (AMD EPYC).", "HSE06 band edges of a bulk crystal in our DFT code (6 atoms): 24 s on 16 vCPUs (AMD EPYC).", "r²SCAN+rVV10 relaxation of a slab in our DFT code, 5 runs (72 to 160 atoms): 117 to 4,054 s each on 16 vCPUs (AMD EPYC, Intel Xeon).", "r²SCAN+rVV10 single point of a slab in our DFT code (160 atoms): 768 s on 60 vCPUs (AMD EPYC).", "r²SCAN+rVV10 single point of a slab in our DFT code, 2 runs (72 to 88 atoms): 118 to 179 s each on 16 vCPUs (AMD EPYC)."]}